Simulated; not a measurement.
{"formula": "YCrSe3", "space_group": "Pnma", "property": "effective masses", "method": {"name": "r²SCAN without spin–orbit coupling or phonons, as the bare bands' conductivity masses, averaged over each edge's carriers at 300 K", "program": "The DFT code and BoltzTraP2 26.3.1", "known_error": "We have no test on magnets, whose masses depend strongly on the functional."}, "notes": ["A carrier's mass is the harmonic mean over directions.", "The distance to the next band is the least at one k-point, among the states within 0.1 eV of the edge.", "The moments are held in their order, which a real crystal may have lost at 300 K. Another order, even of nearly the same energy, can halve or double a heavy mass.", "The remaining notes are on the crystal's structure and ground state.", "r²SCAN can choose the wrong magnetic order, or give one to a crystal that really has none."], "caution": "Some of these results are doubtful; see the notes after them.", "structure": {"cell": {"a": 8.467, "b": 3.861, "c": 13.184}, "sites": [["Y", "4c", 0.0586, 0.25, 0.1744], ["Cr", "4c", 0.3313, 0.25, 0.9553], ["Se", "4c", 0.1995, 0.25, 0.7841], ["Se", "4c", 0.3472, 0.25, 0.5165], ["Se", "4c", 0.5042, 0.25, 0.1077]], "relaxed_in": "r²SCAN", "starting_structure": "a guess, made by putting other elements into another crystal's structure, and relaxing or resizing it with learned potentials"}, "values": {"electron_mass_mₑ": 1.1, "electron_masses_by_direction_mₑ": {"along b": 0.75, "along a": 0.9, "along c": 3.1}, "electron_density_of_states_mass_mₑ": 1.7, "effective_density_of_conduction_states_at_300_K_per_cm3": 5.3e+19, "conduction_bottom_at": "Γ", "distance_to_the_next_conduction_band_of_its_spin_eV": 0.22, "hole_mass_mₑ": 0.5, "hole_masses_by_direction_mₑ": {"along b": 0.35, "along a": 0.4, "along c": 1.5}, "hole_density_of_states_mass_mₑ": 0.63, "effective_density_of_valence_states_at_300_K_per_cm3": 1.3e+19, "valence_top_at": "Γ", "distance_to_the_next_valence_band_of_its_spin_eV": 0.25}, "ground_state": {"method": "r²SCAN", "program": "dft", "energy_above_hull_meV_per_atom": 55, "magnetic_order": "antiferromagnetic", "kind_of_order_is_decided_in_this_method": false}, "notes_on_the_results": {"notes": ["The real crystal may be a metal, without these band edges.", "The remaining notes are on the crystal's structure and ground state.", "The magnetic order is undecided, since the lowest states are too close to rank with confidence.", "The gap depends on the order: in r²SCAN and on the same k-points, another state, with a net moment of 3.0 μB per formula unit, has a gap that is 0.23 eV narrower.", "Without a U, the gap in r²SCAN of a compound with moments on an open d shell can be several times too narrow."]}, "run_times": {"this_property": ["r²SCAN single point with band energies, 7 runs (20 atoms, 84 k-points, spin-polarised): from 18 s (bands at 1 k-point) to 1.8 min (bands at 320 k-points) on 16 vCPUs (AMD EPYC), summing to 7.2 min.", "BoltzTraP2, band interpolation and Boltzmann transport (20 atoms, 8 bands, 451 irreducible k-points): 19 s on 4 vCPUs (AMD EPYC).", "Together these used 2.0 vCPU-hours."]}}